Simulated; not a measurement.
{"material": "I-42d SiO₂(101) on Pbcn AlTaO₄(010)", "family": "junctions of semiconductors and insulators", "design": {"substrate": "AlTaO4", "film": "SiO2 I-42d", "fit": 1}, "method": "One abrupt interface between two stoichiometric slabs in vacuum, at 0 K, with the film strained to the substrate. Indices are on the axes of each space group's standard setting. Each crystal was relaxed beforehand in r²SCAN+rVV10 in VASP. The learned potential PET-MAD ranked its faces and endings, and with D3 chose the arrangement, and but for magnetic metals and some other magnets set the film's thinning and inner displacements and each slab's far face, which DFT holds as they are. r²SCAN+rVV10 in our DFT code (PAW, 480 eV, dipole correction) relaxed up to 6 Å on each side of the interface, and the same atoms of each slab alone, for up to three pairs of endings. The values are those of the pair with the highest work of separation less the cost of its two cuts, which is the potential's less what the bare slabs gain in DFT. That pair's bare film is then compared, by its shape, with a table, made once beforehand, of the substrates that this library's calculations relaxed for the same cut of its face. Here the most like of them lies clearly above the lowest in a cell that tiles this one, of those with no more paired anions. So the film is also started from that lowest slab, strained to fit, and relaxed and run in the same way as the search's. It ends 1.25 J/m² lower, so the work of separation, the film's bare levels and the dipole are that film's. The field that carries the film's band edges to the interface in the joined cell is still fitted with the search's own film. Band edges are those of the unstrained bulk crystals in HSE06, plus any spin–orbit shift, lined up by the atoms' potentials in each slab's middle, and followed to the interface along any field there. The spin–orbit shifts of AlTaO₄ are from r²SCAN in VASP.", "check_against_measurements": {"summary": "The valence offsets were compared with published measurements on 103 pairs, whatever face was measured, and the conduction offsets on 40, many of them derived from measured gaps. They were 0.91 and 0.93 eV off (root mean square). Half of the valence offsets were within 0.38 eV, but 19 missed by over 1 eV, and the worst by 3.9 eV. Sorted afterwards, those with a face that is said to be made neutral by a partly filled plane, or with a warning of a field, did no better than predicting no change, and those with a gap of over 6 eV were about 1.2 eV off. The work and the dipole are unchecked. About a fifth of the library was added after this comparison: most of its magnets, ordered alloys and semimetals, every crystal of over 24 atoms, and those with Pr, Nd or a noble gas.", "properties": {"valence offset": {"bar": "missed, with a mean error in a change of 0.92 eV, against a bar of 0.35 and 1.76 for predicting no change", "least_change_taken_as_resolved": "0.95 eV"}, "conduction offset": {"bar": "missed, with a mean error in a change of 0.70 eV, against a bar of 0.35 and 1.42 for predicting no change", "least_change_taken_as_resolved": "0.95 eV"}}}, "known_limit": "Our DFT code often warns that a k-mesh, which is shifted off Γ, lacks the crystal's symmetry. For 107 bulk crystals with that warning, the HSE06 gaps were within 0.1 eV of VASP's. Its effect on the slabs is untested.", "warnings": ["Nothing tests how far the two crystals would react in time, or whether this interface could be grown. Other faces, endings or oxygen contents can give very different values."], "caution": "Some of these results are doubtful; see the notes after them.", "substrate": {"formula": "AlTaO4", "space_group": "Pbcn", "lattice_lengths_A": [4.462, 11.259, 4.749], "face": "(010)", "cells_in_the_ending": 1, "outer_planes_before_relaxing": "AlO₂, TaO₂ at 1.4 Å, TaO₂ at 2.9 Å", "on_the_relaxed_bare_face": "each element's outermost atom lies at a depth of 0.0 Å for O, 0.4 Å for Al and 1.2 Å for Ta", "hse06_gap_eV": 4.95, "r2scan_rvv10_gap_without_spin_orbit_coupling_eV": 3.94, "spin_orbit_coupling_included": true, "bare_ionisation_energy_eV": 7.73, "bare_electron_affinity_eV": 2.78}, "film": {"formula": "SiO2", "space_group": "I-42d", "lattice_lengths_A": [4.886, 4.886, 7.298], "face": "(101)", "cells_in_the_ending": 2, "outer_planes_before_relaxing": "O, Si₂O₂ at 1.6 Å, O₂ at 2.0 Å, Si₂O₂ at 2.5 Å", "on_the_relaxed_bare_face": "each element's outermost atom lies at a depth of 0.0 Å for O and 1.2 Å for Si", "note": "The lattice lengths are the unstrained crystal's, and the bare levels the strained film's.", "hse06_gap_eV": 7.83, "r2scan_rvv10_gap_without_spin_orbit_coupling_eV": 6.53, "spin_orbit_coupling_included": false, "bare_ionisation_energy_eV": 10.05, "bare_electron_affinity_eV": 2.22}, "fit": "2 cells of SiO₂(101) on 2 of AlTaO₄(010), with [010] along [001], in 42.4 Å² and 156 atoms; the film is strained by +1.6% and −2.8% in the plane and −0.7% along its normal", "values": {"valence_offset_eV": -1.2, "conduction_offset_eV": 1.68, "work_of_separation_J_per_m2": 1.3, "shortest_distance_across_A": 1.65, "interface_dipole_eV": 1.12, "alignment": "straddling (type I), with the lower conduction edge in AlTaO₄ and the higher valence edge in AlTaO₄"}, "standard_errors": {}, "definitions": {"valence_offset_eV": "The film's valence edge less the substrate's.", "conduction_offset_eV": "The film's conduction edge less the substrate's.", "work_of_separation_J_per_m2": "The energy to part the interface into two relaxed slabs, with the film still strained.", "shortest_distance_across_A": "The shortest distance between an atom of the substrate and one of the film.", "interface_dipole_eV": "How far joining raises the film's levels against the substrate's, from where a common vacuum level puts them."}, "search": ["the learned potential PET-MAD, with D3's dispersion, relaxed 32 placings of 2 pairs of endings, and has a work of separation of 2.52 J/m² for this one, against its own bare slabs", "AlTaO₄ ends, before relaxing and in one cell of its face, in AlO₂, TaO₂ at 1.4 Å, TaO₂ at 2.9 Å", "SiO₂(101) is made neutral by a partly filled outer plane, and ends, before relaxing and in 2 cells of its face, in O, Si₂O₂ at 1.6 Å, O₂ at 2.0 Å, Si₂O₂ at 2.5 Å"], "other_endings": ["with SiO₂ ending in O, O at 0.4 Å, Si₂O at 0.9 Å, O₂ at 2.5 Å, the search's own cells rank 0.42 J/m² behind in the same DFT, and that pair was taken no further"], "bonding": "shortest distance across 1.65 Å (Si–O, the film's atom first); contacts within 1.17 times their covalent radii and 0.7 Å of both atoms' shortest: Si–O 2.4 per nm² at 1.65 Å, O–Al 2.4 per nm² at 1.71 Å", "structure": {"cell_A": [[0.0, 4.749, 0.0], [-8.925, 0.0, 0.0], [0.0, 0.0, 56.0]], "symbols": "O O Al Ta O O O O Ta Al O O O O Al Ta O O O O Ta Al O O O O Al Ta O O O O Ta Al O O O O Al Ta O O O O Ta Al O O O O Al Ta O O O O Ta Al O O O O Al Ta O O O O Ta Al O O O O Al Ta O O O O Ta Al O O O O Al Ta O O O O Ta Al O O O Si Si O O O O O O Si Si O O Si Si O O O O O O Si Si O O Si Si O O O O O O Si Si O O Si Si O O O O O O Si Si O O Si Si O O O O O O Si Si O", "substrate_atoms": 96, "positions_from_the_learned_potential_A": [[-3.28, 4.62, 6.9], [-1.18, 2.5, 6.9], [-4.46, 1.19, 7.26], [-2.23, 3.56, 8.08], [-3.5, 2.09, 8.44], [-0.96, 0.29, 8.44], [-3.22, 4.4, 9.82], [-1.24, 2.72, 9.82], [-4.46, 1.19, 10.12], [-2.23, 3.56, 11.19], [-3.27, 2.02, 11.32], [-1.19, 0.36, 11.33], [-1.19, 2.74, 12.6], [-3.27, 4.39, 12.6], [-2.23, 1.19, 12.69], [-4.46, 3.56, 13.85], [-1.22, 0.39, 14.07], [-3.24, 1.99, 14.07], [-1.01, 2.76, 15.48], [-3.45, 4.36, 15.48], [-2.23, 1.19, 15.7], [-4.46, 3.56, 16.86], [-1.04, 0.36, 16.95], [-3.42, 2.01, 16.95], [-3.42, 4.39, 18.23], [-1.04, 2.74, 18.23], [-4.46, 1.19, 18.32], [-2.23, 3.56, 19.48], [-3.45, 1.99, 19.7], [-1.01, 0.39, 19.7], [-3.24, 4.36, 21.11], [-1.22, 2.76, 21.11], [-4.46, 1.19, 21.33], [-2.23, 3.56, 22.49], [-3.27, 2.01, 22.58], [-1.19, 0.36, 22.58], [-1.19, 2.74, 23.88], [-3.26, 4.38, 23.88], [-2.21, 1.18, 23.96], [-4.53, 3.64, 25.1], [-1.22, 0.36, 25.34], [-3.21, 1.99, 25.38], [-0.94, 2.68, 26.8], [-3.48, 4.4, 26.82], [-2.34, 1.25, 26.95], [-4.58, 3.54, 28.06], [-1.18, 0.07, 28.6], [-3.21, 2.23, 28.19], [-7.74, 4.62, 6.9], [-5.64, 2.5, 6.9], [-8.92, 1.19, 7.26], [-6.69, 3.56, 8.08], [-7.96, 2.09, 8.44], [-5.43, 0.29, 8.44], [-7.69, 4.4, 9.82], [-5.7, 2.72, 9.82], [-0.0, 1.19, 10.12], [-6.69, 3.56, 11.19], [-7.74, 2.02, 11.32], [-5.65, 0.36, 11.33], [-5.66, 2.74, 12.6], [-7.73, 4.39, 12.6], [-6.69, 1.19, 12.69], [0.0, 3.56, 13.85], [-5.68, 0.39, 14.07], [-7.7, 1.99, 14.07], [-5.47, 2.76, 15.48], [-7.91, 4.36, 15.48], [-6.69, 1.19, 15.7], [0.0, 3.56, 16.86], [-5.5, 0.36, 16.95], [-7.89, 2.01, 16.95], [-7.89, 4.39, 18.23], [-5.5, 2.74, 18.23], [0.0, 1.19, 18.32], [-6.69, 3.56, 19.48], [-7.91, 1.99, 19.7], [-5.47, 0.39, 19.7], [-7.7, 4.36, 21.11], [-5.68, 2.76, 21.11], [0.0, 1.19, 21.33], [-6.69, 3.56, 22.49], [-7.73, 2.01, 22.58], [-5.66, 0.36, 22.58], [-5.64, 2.74, 23.86], [-7.73, 4.38, 23.87], [-6.71, 1.2, 23.96], [-0.0, 3.57, 25.11], [-5.69, 0.39, 25.3], [-7.71, 2.02, 25.31], [-5.45, 2.74, 26.67], [-8.01, 4.44, 26.8], [-6.74, 1.25, 27.05], [-8.87, 3.5, 28.05], [-5.6, 0.3, 28.08], [-7.8, 2.13, 28.3], [-5.78, 0.46, 49.1], [-1.69, 1.84, 47.01], [-6.12, 4.61, 47.74], [-2.65, 0.73, 47.58], [-7.25, 3.4, 47.61], [-4.8, 3.9, 46.94], [-0.16, 1.62, 47.04], [-2.28, 3.19, 46.5], [-6.61, 0.95, 46.57], [-3.38, 4.41, 46.54], [-7.56, 2.23, 46.59], [-3.21, 0.42, 45.12], [-7.76, 2.81, 45.09], [-7.81, 2.26, 43.57], [-3.34, 4.64, 43.57], [-8.87, 1.06, 43.55], [-4.41, 3.43, 43.55], [-1.9, 4.12, 43.07], [-6.36, 1.75, 43.07], [-8.31, 3.43, 42.59], [-3.85, 1.06, 42.59], [-0.45, 4.64, 42.56], [-4.91, 2.26, 42.56], [-0.51, 0.46, 41.05], [-4.98, 2.83, 41.05], [-5.04, 2.26, 39.54], [-0.58, 4.64, 39.54], [-6.11, 1.06, 39.52], [-1.65, 3.43, 39.52], [-8.06, 4.12, 39.04], [-3.6, 1.75, 39.04], [-5.55, 3.43, 38.56], [-1.09, 1.06, 38.56], [-6.61, 4.64, 38.53], [-2.15, 2.26, 38.53], [-6.68, 0.46, 37.02], [-2.21, 2.83, 37.02], [-2.28, 2.26, 35.51], [-6.74, 4.64, 35.51], [-3.35, 1.06, 35.49], [-7.81, 3.43, 35.49], [-5.3, 4.12, 35.01], [-0.84, 1.75, 35.01], [-2.78, 3.42, 34.54], [-7.27, 1.06, 34.51], [-3.84, 4.63, 34.52], [-8.34, 2.28, 34.47], [-3.78, 0.45, 33.03], [-8.57, 2.84, 32.95], [-8.49, 2.37, 31.4], [-3.96, 4.43, 31.62], [-0.7, 1.26, 31.07], [-4.75, 3.06, 31.93], [-2.52, 4.14, 30.88], [-7.01, 1.82, 31.17], [-8.88, 3.59, 30.35], [-4.73, 0.72, 30.67], [-1.17, 4.72, 30.25], [-5.47, 2.14, 30.77], [-5.38, 2.98, 29.47]], "relaxed_positions_A": [[-3.28, 4.62, 6.9], [-1.18, 2.5, 6.9], [-4.46, 1.19, 7.26], [-2.23, 3.56, 8.08], [-3.5, 2.09, 8.44], [-0.96, 0.29, 8.44], [-3.22, 4.4, 9.82], [-1.24, 2.72, 9.82], [-4.46, 1.19, 10.12], [-2.23, 3.56, 11.19], [-3.27, 2.02, 11.32], [-1.19, 0.36, 11.33], [-1.19, 2.74, 12.6], [-3.27, 4.39, 12.6], [-2.23, 1.19, 12.69], [-4.46, 3.56, 13.85], [-1.22, 0.39, 14.07], [-3.24, 1.99, 14.07], [-1.01, 2.76, 15.48], [-3.45, 4.36, 15.48], [-2.23, 1.19, 15.7], [-4.46, 3.56, 16.86], [-1.04, 0.36, 16.95], [-3.42, 2.01, 16.95], [-3.42, 4.39, 18.23], [-1.04, 2.74, 18.23], [-4.46, 1.19, 18.32], [-2.23, 3.56, 19.48], [-3.45, 1.99, 19.7], [-1.01, 0.39, 19.7], [-3.24, 4.36, 21.11], [-1.22, 2.76, 21.11], [-4.46, 1.19, 21.33], [-2.23, 3.56, 22.49], [-3.27, 2.01, 22.58], [-1.19, 0.36, 22.58], [-1.2, 2.73, 23.87], [-3.26, 4.38, 23.87], [-2.22, 1.18, 23.96], [-4.53, 3.64, 25.1], [-1.22, 0.36, 25.34], [-3.21, 1.98, 25.38], [-0.95, 2.69, 26.79], [-3.48, 4.39, 26.8], [-2.34, 1.24, 26.95], [-4.59, 3.53, 28.05], [-1.18, 0.06, 28.61], [-3.22, 2.23, 28.19], [-7.74, 4.62, 6.9], [-5.64, 2.5, 6.9], [-8.92, 1.19, 7.26], [-6.69, 3.56, 8.08], [-7.96, 2.09, 8.44], [-5.43, 0.29, 8.44], [-7.69, 4.4, 9.82], [-5.7, 2.72, 9.82], [-0.0, 1.19, 10.12], [-6.69, 3.56, 11.19], [-7.74, 2.02, 11.32], [-5.65, 0.36, 11.33], [-5.66, 2.74, 12.6], [-7.73, 4.39, 12.6], [-6.69, 1.19, 12.69], [0.0, 3.56, 13.85], [-5.68, 0.39, 14.07], [-7.7, 1.99, 14.07], [-5.47, 2.76, 15.48], [-7.91, 4.36, 15.48], [-6.69, 1.19, 15.7], [0.0, 3.56, 16.86], [-5.5, 0.36, 16.95], [-7.89, 2.01, 16.95], [-7.89, 4.39, 18.23], [-5.5, 2.74, 18.23], [0.0, 1.19, 18.32], [-6.69, 3.56, 19.48], [-7.91, 1.99, 19.7], [-5.47, 0.39, 19.7], [-7.7, 4.36, 21.11], [-5.68, 2.76, 21.11], [0.0, 1.19, 21.33], [-6.69, 3.56, 22.49], [-7.73, 2.01, 22.58], [-5.66, 0.36, 22.58], [-5.64, 2.74, 23.85], [-7.74, 4.39, 23.86], [-6.71, 1.2, 23.96], [-0.0, 3.57, 25.1], [-5.69, 0.39, 25.3], [-7.71, 2.01, 25.31], [-5.45, 2.74, 26.66], [-8.01, 4.44, 26.8], [-6.74, 1.25, 27.06], [-8.88, 3.5, 28.05], [-5.6, 0.3, 28.07], [-7.82, 2.13, 28.31], [-5.77, 0.45, 49.1], [-1.69, 1.84, 47.01], [-6.12, 4.6, 47.73], [-2.65, 0.73, 47.57], [-7.25, 3.4, 47.61], [-4.79, 3.89, 46.93], [-0.16, 1.62, 47.04], [-2.27, 3.18, 46.49], [-6.61, 0.95, 46.57], [-3.37, 4.4, 46.54], [-7.55, 2.22, 46.59], [-3.21, 0.42, 45.12], [-7.75, 2.81, 45.09], [-7.8, 2.26, 43.57], [-3.34, 4.63, 43.57], [-8.87, 1.05, 43.55], [-4.4, 3.43, 43.55], [-1.89, 4.12, 43.06], [-6.35, 1.74, 43.06], [-8.3, 3.43, 42.58], [-3.84, 1.05, 42.58], [-0.44, 4.64, 42.56], [-4.91, 2.26, 42.56], [-0.51, 0.45, 41.05], [-4.97, 2.83, 41.05], [-5.04, 2.26, 39.54], [-0.57, 4.63, 39.54], [-6.1, 1.05, 39.52], [-1.64, 3.43, 39.52], [-8.05, 4.12, 39.03], [-3.59, 1.74, 39.03], [-5.54, 3.43, 38.55], [-1.08, 1.05, 38.55], [-6.61, 4.64, 38.53], [-2.14, 2.26, 38.53], [-6.67, 0.45, 37.02], [-2.21, 2.83, 37.02], [-2.27, 2.26, 35.51], [-6.74, 4.63, 35.51], [-3.34, 1.05, 35.49], [-7.8, 3.43, 35.49], [-5.29, 4.12, 35.0], [-0.83, 1.74, 35.0], [-2.77, 3.42, 34.53], [-7.26, 1.06, 34.51], [-3.83, 4.63, 34.52], [-8.33, 2.27, 34.48], [-3.77, 0.45, 33.02], [-8.56, 2.84, 32.96], [-8.48, 2.36, 31.41], [-3.95, 4.43, 31.61], [-0.7, 1.26, 31.08], [-4.75, 3.06, 31.92], [-2.52, 4.12, 30.89], [-7.01, 1.8, 31.17], [-8.87, 3.59, 30.36], [-4.71, 0.72, 30.67], [-1.16, 4.71, 30.26], [-5.47, 2.13, 30.77], [-5.39, 2.96, 29.45]], "largest_force_eV_per_A": 0.027}, "notes_on_the_results": {"warnings": ["Alone, the slab of SiO₂ has states deep in its gap, as a face that isn't fully reconstructed does. Its bare levels, the dipole and the work may therefore be far from a real surface's, and so may the line-up where the crystals hardly bond.", "Alone, the slab of SiO₂ has rearranged, moving an atom of Si by 2.1 Å. Its bare levels are that slab's, and the work is measured against it.", "The joined cell is the search's own, and wasn't started again from the lower bare film, so it may not be the lowest. A lower one would have a higher work, and could have another line-up and dipole.", "The comparison with measurements had each search's own bare slabs and joined cell, so it doesn't test a work that is found this way."]}, "run_times": ["structure search with the learned potential PET-MAD and D3 (156 atoms): 604 s on 16 vCPUs (AMD EPYC).", "r²SCAN+rVV10 potentials and edges of a bulk crystal in our DFT code, 2 runs (6 to 24 atoms): 6 to 7 s each on 16 vCPUs (AMD EPYC).", "HSE06 band edges of a bulk crystal in our DFT code (24 atoms): 12 s on 60 vCPUs (AMD EPYC).", "HSE06 band edges of a bulk crystal in our DFT code (6 atoms): 8 s on 16 vCPUs (AMD EPYC).", "r²SCAN+rVV10 relaxation of a slab in our DFT code, 5 runs (60 to 156 atoms): 74 to 289 s each on 16 vCPUs (Intel Xeon).", "r²SCAN+rVV10 single point of a slab in our DFT code, 5 runs (60 to 156 atoms): 41 to 316 s each on 16 vCPUs (Intel Xeon).", "r²SCAN+rVV10 relaxation of the film that starts from the table's slab in our DFT code (60 atoms): 51 s on 16 vCPUs (Intel Xeon).", "r²SCAN+rVV10 single point of the film that starts from the table's slab in our DFT code (60 atoms): 101 s on 16 vCPUs (Intel Xeon).", "HSE06 band edges of AlTaO₄, at listed points and over the zone, in our DFT code (24 atoms): 16 s on 16 vCPUs (AMD EPYC).", "HSE06 band edges of SiO₂, at listed points and over the zone, in our DFT code (6 atoms): 9 s on 16 vCPUs (AMD EPYC)."]}